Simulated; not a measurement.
{"formula": "Rb4HgP2S8", "space_group": "P-1", "property": "Bader charges", "method": {"name": "r²SCAN+rVV10, with Bader's analysis of the density", "program": "our DFT code", "known_error": "In our tests on over 100 crystals, our DFT code's and VASP's mean charges of an element differed by 0.01 e in the median, and by about 0.3 e at most, in perchlorates, where our DFT code's match a calculation with all the electrons."}, "notes": ["Sites are numbered by element in the order of the structure's list, and are given only where an element's atoms differ by 0.05 e or more.", "A Bader charge is not an oxidation state: in a salt it's usually smaller, and in an alloy it also counts how the atoms share the space.", "Our own script averages the atoms' charges, and gives any maximum of the density on a bond between two like atoms of a non-metal or metalloid to those atoms.", "The values leave out spin–orbit coupling.", "The remaining notes are on the crystal's structure and ground state.", "The gap in r²SCAN+rVV10 is typically 20 to 30% too narrow, by our tests."], "structure": {"cell": {"a": 6.653, "b": 6.879, "c": 9.191, "alpha": 97.29, "beta": 91.86, "gamma": 92.92}, "sites": [["Rb", "2i", 0.1929, 0.2594, 0.4709], ["Rb", "2i", 0.3881, 0.6822, 0.1559], ["Hg", "1a", 0, 0, 0], ["P", "2i", 0.297, 0.7772, 0.7358], ["S", "2i", 0.1258, 0.5668, 0.8151], ["S", "2i", 0.1497, 0.0482, 0.7775], ["S", "2i", 0.3061, 0.7508, 0.5141], ["S", "2i", 0.4275, 0.1904, 0.1622]], "relaxed_in": "r²SCAN+rVV10", "starting_structure": "a guess, made by putting other elements into another crystal's structure, and relaxing or resizing it with learned potentials"}, "values": {"mean_charges_e": {"Rb": 0.83, "Hg": 0.56, "P": 1.63, "S": -0.89}, "charges_of_unlike_sites_e": {"S1": -0.95, "S2": -0.66, "S3": -1.0, "S4": -0.96}, "mean_basin_volumes_Å3": {"Rb": 27.6, "Hg": 26.1, "P": 10.2, "S": 32.5}}, "ground_state": {"method": "r²SCAN+rVV10", "program": "our DFT code", "energy_above_hull_meV_per_atom": 0, "magnetic_order": "none"}, "run_times": {"this_property": ["Our DFT code, r²SCAN+rVV10 single point with Bader charges (15 atoms, 96 k-points): 11 s on 16 vCPUs (AMD EPYC)."]}}